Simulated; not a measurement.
{"formula": "Li5Rh3O8", "space_group": "P-1", "property": "effective masses", "method": {"name": "r²SCAN without spin–orbit coupling or phonons, as the bare bands' conductivity masses, averaged over each edge's carriers at 300 K", "program": "The DFT code and BoltzTraP2 26.3.1", "known_error": "Our tests don't cover masses that fail their checks, or that are from a gap under 0.1 eV."}, "notes": ["Carrier masses, by BoltzTraP2 on the DFT code's bands in r²SCAN without spin–orbit coupling, whose gap is 0.09 eV. They are averaged over the carriers in all of a band edge's valleys at 300 K, with one relaxation time. Below, k is in the reciprocal axes of the conventional cell. The figures in these notes are only a guide, and aren't given as values.", "The remaining notes are on the crystal's structure and ground state.", "r²SCAN can choose the wrong magnetic order, or give one to a crystal that really has none."], "caution": "Some of these results are doubtful; see the notes after them.", "values": {"electron_mass_mₑ": null, "hole_mass_mₑ": null}, "structure": {"cell": {"a": 5.047, "b": 5.116, "c": 5.984, "alpha": 89.84, "beta": 72.53, "gamma": 80.18}, "sites": [["Li", "1a", 0, 0, 0], ["Li", "2i", 0.4957, 0.2388, 0.8826], ["Li", "2i", 0.4962, 0.76, 0.6326], ["Rh", "1b", 0, 0, 0.5], ["Rh", "2i", 0.0003, 0.5002, 0.2452], ["O", "2i", 0.2307, 0.1342, 0.6802], ["O", "2i", 0.2354, 0.607, 0.9399], ["O", "2i", 0.2341, 0.1325, 0.2016], ["O", "2i", 0.2324, 0.6248, 0.4415]], "relaxed_in": "r²SCAN", "starting_structure": "a guess, made by putting other elements into another crystal's structure, and relaxing or resizing it with learned potentials"}, "ground_state": {"method": "r²SCAN", "program": "dft", "energy_above_hull_meV_per_atom": 0, "magnetic_order": "ferromagnetic"}, "notes_on_the_results": {"notes": ["Electrons, whose edge lies at the zone-boundary point k = (0.5, 0, 0.5): 2.21 mₑ at 18° from the normal to the ac plane, 3.98 at 21° from c and 19.8 at 9° from a, with a harmonic mean of 3.98. Their density-of-states mass, that of one band with both spins which would hold as many carriers as all their valleys do, is 2.60 mₑ. At the edge's own wavevector, the next band of its spin lies 0.50 eV higher. Among the states within 0.1 eV of the edge, that vertical distance falls to about 0.29 eV. The other spin's edge lies about 2.03 eV higher.", "Holes, whose edge lies at the zone-boundary point k = (0, 0, 0.5): 5.30 mₑ at 7° from c, 5.48 at 4° from the normal to the ac plane and 15.3 at 9° from the normal to the bc plane, with a harmonic mean of 6.88. Their density-of-states mass, that of one band with both spins which would hold as many carriers as all their valleys do, is 7.59 mₑ. At the edge's own wavevector, the next band of its spin lies 0.13 eV lower. Among the states within 0.1 eV of the edge, that vertical distance falls to about 0.01 eV. The other spin's edge lies about 0.12 eV lower.", "With a gap under 0.1 eV the masses are unsure, since a slight error in the levels could close it, or change a light mass greatly.", "The remaining notes are on the crystal's structure and ground state.", "Without a U, the gap in r²SCAN of a compound with moments on an open d shell can be several times too narrow.", "The ground state leaves out spin–orbit coupling, which is strong on Rh, and can change or remove the moments, and with them the order and any gap."]}, "run_times": {"this_property": ["r²SCAN single point with band energies, 5 runs (16 atoms, 672 k-points, spin-polarised): from 27 s (bands at 208 k-points) to 47 s (bands at 305 k-points) on 16 vCPUs, summing to 2.9 min.", "BoltzTraP2, band interpolation and Boltzmann transport (16 atoms, 11 bands, 673 irreducible k-points): 20 s on 4 vCPUs (AMD EPYC).", "Together these used 48 vCPU-minutes."]}}